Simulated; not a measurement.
{"series": "Adsorption of SiCl4 on GaN(0001)", "what_changes": "how the surface is ended", "about": "These values are gathered from the members' own records, and the series may have further members that aren't given here. A pair of members is compared in the methods that have both. The methods disagree on it if two put it in opposite orders, each by more than any stated margin, and it's otherwise too close to tell if one is within that margin. Signs are counted likewise. A percentage is null where the mean size is within the margin. Agreement between methods doesn't show that they're right.", "quantities": [{"quantity": "adsorption energy, in eV", "methods_and_checks": ["Plane-wave PAW DFT, with one adsorbate in a periodic slab's cell. A learned potential proposed the poses, r²SCAN+rVV10 relaxed the best, and the other functionals took its lowest structure, which they relaxed again on metals and left as it was elsewhere, so another form may be lower in them. Each value is for the lowest structure found in which the adsorbate stays whole, counted from the clean slab and the free adsorbate, and is negative for binding. A member that reacted in every start, or in effect in its lowest structure, is missing. Reactions weren't searched for and no barrier was calculated, so a member with no remark on a lower product may be only metastable too. Members can also differ in their cell, as each one's coverage shows, and unlike surfaces in their slab's thickness and in how fully they're ended."], "members": [{"member": "GaN(0001), with three Cl for every four top Ga atoms", "note": "1.0 per nm²; no bond to the surface, with 3 Ga–Cl bonds of the slab opened; its class is unchecked against measurements", "r²SCAN+rVV10": -0.35, "rev-vdW-DF2": -0.31, "RPBE-D3": -0.31, "HSE06-D3": -0.46, "ωB97M-V": -0.41}, {"member": "GaN(0001), with three F for every four top Ga atoms", "note": "1.0 per nm²; Si bonded to the surface's F at 1.77 Å, with 3 Ga–F bonds of the slab opened; the search also met a lower product of a reaction, at -1.78 eV in r²SCAN+rVV10; its class is unchecked against measurements; its own record has a doubt. ", "r²SCAN+rVV10": -0.86, "rev-vdW-DF2": -0.54, "RPBE-D3": -0.38, "HSE06-D3": -1.0, "ωB97M-V": -0.83}, {"member": "GaN(0001), with H on three in four of the top Ga atoms", "note": "1.0 per nm²; Cl partly bonded to the surface's Ga at 2.70 Å; the search also met a lower product of a reaction, at -1.54 eV in r²SCAN+rVV10; its class is unchecked against measurements", "r²SCAN+rVV10": -0.77, "rev-vdW-DF2": -0.59, "RPBE-D3": -0.56, "HSE06-D3": -0.91, "ωB97M-V": -0.88}, {"member": "GaN(0001), with NH₂ on three in four of the top Ga atoms and NH₃ on the rest", "note": "1.0 per nm²; no bond to the surface; the search also met a lower product of a reaction, at -1.59 eV in r²SCAN+rVV10; its class is unchecked against measurements", "r²SCAN+rVV10": -0.41, "rev-vdW-DF2": -0.34, "RPBE-D3": -0.37, "HSE06-D3": -0.47, "ωB97M-V": -0.45}, {"member": "GaN(0001), with OH on three in four of the top Ga atoms and H₂O on the rest", "note": "1.0 per nm²; Si bonded to the surface's O at 1.60 Å, hydrogen-bonded, with 1 Si–Cl bond much stretched, with 3 O–H bonds of the slab opened; counted from a metastable form of the clean slab; the search also met a lower product of a reaction, at -1.69 eV in r²SCAN+rVV10; its class is unchecked against measurements; its own record has a doubt", "r²SCAN+rVV10": -0.76, "rev-vdW-DF2": -0.61, "RPBE-D3": -0.23, "HSE06-D3": -0.93, "ωB97M-V": -0.56}], "agreement": {"margin": 0.05, "all methods": {"on_each_member's_sign": {"agree": 5, "disagree": 0}, "on_each_pair's_order": {"agree": 3, "disagree": 4, "too_close_to_tell": 3}}, "rev-vdW-DF2 against r²SCAN+rVV10": {"on_each_member's_sign": {"agree": 5, "disagree": 0}, "on_each_pair's_order": {"agree": 6, "disagree": 1, "too_close_to_tell": 3}, "mean_difference": 0.152, "mean_absolute_difference_as_percent_of_the_mean_size": 24.1, "mean_absolute_difference_in_changes_between_members_as_percent_of_their_mean_size": 48.6}, "RPBE-D3 against r²SCAN+rVV10": {"on_each_member's_sign": {"agree": 5, "disagree": 0}, "on_each_pair's_order": {"agree": 5, "disagree": 3, "too_close_to_tell": 2}, "mean_difference": 0.26, "mean_absolute_difference_as_percent_of_the_mean_size": 41.3, "mean_absolute_difference_in_changes_between_members_as_percent_of_their_mean_size": 102.9}, "HSE06-D3 against r²SCAN+rVV10": {"on_each_member's_sign": {"agree": 5, "disagree": 0}, "on_each_pair's_order": {"agree": 8, "disagree": 0, "too_close_to_tell": 2}, "mean_difference": -0.124, "mean_absolute_difference_as_percent_of_the_mean_size": 19.7, "mean_absolute_difference_in_changes_between_members_as_percent_of_their_mean_size": 18.1}, "ωB97M-V against r²SCAN+rVV10": {"on_each_member's_sign": {"agree": 5, "disagree": 0}, "on_each_pair's_order": {"agree": 7, "disagree": 0, "too_close_to_tell": 3}, "mean_difference": 0.004, "mean_absolute_difference_as_percent_of_the_mean_size": 14.0, "mean_absolute_difference_in_changes_between_members_as_percent_of_their_mean_size": 51.4}}}]}